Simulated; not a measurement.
{"subject": "A substitution in water: the Si–O bond of Si(OSiH₃)(OH)₂–OH, attacked in water by water, with 3 further water molecules", "context": "The cluster is a free molecule that stands for one site of SiO₂, with no lattice to hold it. The etchant is met in rinses and every aqueous bath. Clusters and etchants are crossed systematically, so this needn't be a workable etch, and one step's rate isn't a film's etch rate.", "cluster_smiles": "O[Si:1](O)(O[SiH3])[OH:2]", "etchant_smiles": "[OH2:3]", "numbered_atoms": "1 is the centre, 2 leaves it, and 3 or an atom like it attacks. Protons on N, O, S and halogens are free to move, so the names are of the starting forms.", "total_charge": 0, "method": {"search": "A learned potential (OrbMol-v2), with a correction for the solvent that we fitted to DFT, searched at random for the complexes, intermediates and saddles, with protons passing directly or by way of the other molecules. It kept only paths on which the named etchant breaks the named bond, though a water may bind the centre too, and which leave the cluster's other bonds whole. So an attack by another of the molecules, on another bond or on a capping group may be faster. Most of that search ran on a quicker network that we taught to copy the potential, which then refined the lowest. All structures are closed shells, so no path by way of radicals, or of the solid's own electrons and holes, was searched.", "structures_and_vibrations": "B3LYP-D4 in PySCF, in a C-PCM continuum of water with SMD's radii (but at least 2 Å for metals), then converged the lowest candidates, followed each saddle downhill to both its ends by relaxations in short steps, and gave the vibrations, by differences of its forces. Its basis is def2-SVP on H to F, and def2-TZVP on heavier atoms without the main groups' f functions, with diffuse functions on N, chalcogens and halogens. Every structure, vibration and energy here is from DFT or beyond. ", "energies": "Final energies are single points by PySCF, in the def2-TZVPD basis with density fitting, in SMD's continuum of water at 25 °C, with SMD18's radii for Br and I and at least 2 Å for each metal. Elements past Kr have def2's scalar-relativistic core potentials, and there is no other relativity, no spin–orbit coupling and no counterpoise correction. The second continuum is C-PCM, with 1.2 times the van der Waals radii (1.32 Å for H, and at least 2.4 Å for metals) and no surface tensions. The values in a vacuum are on the same structures. There most ions with two or more negative charges don't bind their last electrons, which only the basis holds in. CCSD(T) is a composite estimate of its basis limit in a vacuum, with ωB97M-V's solvation energy added: Hartree–Fock in quadruple zeta, MP2's correlation extrapolated from triple and quadruple zeta (both by PySCF), and Psi4's DLPNO-CCSD(T) less its local MP2 in triple zeta, with its normal cut-offs, but for a tight one on pairs and looser ones on triples. The bases are jun-cc-pV(n+d)Z for H, B to F and Al to Cl, cc-pwCVnZ for the d block, and aug-cc-pwCVnZ less its highest diffuse shell for the heavier p block, with core potentials from Cu on. The d block's outer cores and the heavier p block's d shells are correlated, and other cores are frozen. On 14 small reactions of ours, the local approximation was 0.014 eV (0.6% of their mean size) from canonical CCSD(T) on average, and at most 0.04 eV (3%), and bound every complex a little too weakly.", "charges_and_bond_orders": "Charges, Wiberg's bond orders (both in intrinsic atomic orbitals) and frontier levels are ωB97M-V's in SMD. Atoms are numbered by their lines in that point's own structure, and angles are in degrees.", "free_energies": "A free energy adds to each method's energy the zero-point and thermal terms of a rigid rotor and harmonic oscillator, with Grimme's free-rotor entropy for soft modes, at 1 mol/L. Each state is the lowest arrangement that was found for it, with no symmetry number or entropy of conformers, so values are for one bond. Changes of conformer and of hydrogen bonds, the moves of protons away from an intermediate's centre or within the reactants' and products' complexes, and a metal's uptake of water are all taken to be fast.", "barriers_and_rates": "The barrier is the largest rise in free energy along the path, from the separate reactants, their complex, or any intermediate that is reached before that rise's top. B3LYP-D4, with estimated thermal terms, judges which minima off the path are so reached. But where such a minimum seemed deep enough to raise the barrier, and its way in lay within about 30 kJ/mol of that top, ωB97M-V at 25 °C settles it for all methods. Every method's barrier is along the path that is lowest by ωB97M-V, which needn't be its own lowest. Rates are Eyring's, with no tunnelling or recrossing. The continuum is that of pure water at 25 °C at every temperature, which is a rough stand-in for a hot or concentrated bath, and its own entropy is counted in the energy. Bringing molecules together costs a gas's entropy here, so a barrier from the separate reactants probably grows too fast with temperature, by roughly 15 kJ/mol in 100 K, and these rates give no reliable activation energy."}, "known_errors": "These calculations missed their check against measurements, in every method. On 31 measured rates of molecules in water, ωB97M-V's barriers are 13 kJ/mol (17%) off on average, which is over a hundredfold in rate. It orders 49 of 53 clearly different pairs of molecules' rates rightly, but its differences are about as far off as the measured ones are large. Against 19 etch rates of Si, Ge and their compounds, each taken as one site's barrier, it's 27 kJ/mol (30%) off, and orders only 16 of 21 clear pairs rightly, so it doesn't predict selectivities. Its 22 activation energies are 30 kJ/mol (51%) too low on average. No molecule tested an oxidation, fluoride's attack on Si, or any bond of Si or Ge but Si–O, and nothing tested HfO₂, ZrO₂, a low-k film or any III–V compound but AlN. For Si–O bonds, ωB97M-V's barriers are 13 kJ/mol (19%) too high on average for four methylsiloxanes with H₃O⁺ and OH⁻, but 30 (30%) too low against six etch rates of silica. In our own tests, three new searches in place of the one, with an earlier and less thorough way of following them up, moved 102 barriers by 4 kJ/mol (6%) on average, 13 of them by over 10, and by at most 26. Converging and vibrating the structures again in a triple-zeta basis on every atom moved 21 smaller cases' barriers by 1.2 kJ/mol (1.4%) on average, and by at most 4. The forces leave out the grid's response. Adding it, on a finer grid, moved 34 structures' free energies by 0.3 kJ/mol on average (0.4% of a typical barrier), and by at most 3.", "separate_reactants": {"about": "The zero of every level is the cluster alone at 1 mol/L, and the etchant together with its waters at 13.8 mol/L, which is pure water's 55.3 shared among such clusters, each in the continuum.", "cluster": {"centre": "Si2", "centre's_charge": 1.97, "centre's_neighbours": [{"atoms": "Si2–O4", "group": "OH, which leaves", "length_ang": 1.633, "bond_order": 0.75, "charge": -0.91, "hydrogen_bonds_accepted": 0}, {"atoms": "Si2–O1", "group": "OH", "length_ang": 1.633, "bond_order": 0.75, "charge": -0.91, "hydrogen_bonds_accepted": 0, "angle_from_the_leaving_atom": 102}, {"atoms": "Si2–O3", "group": "OH", "length_ang": 1.638, "bond_order": 0.75, "charge": -0.92, "hydrogen_bonds_accepted": 0, "angle_from_the_leaving_atom": 113}, {"atoms": "Si2–O5", "group": "O(Si)", "length_ang": 1.618, "bond_order": 0.72, "charge": -1.03, "hydrogen_bonds_accepted": 0, "angle_from_the_leaving_atom": 112}], "highest_filled_eV": -11.136, "lowest_empty_eV": 0.59}, "etchant_with_its_waters": {"molecules": "4 H₂O", "highest_filled_eV": -11.552}}, "mechanism": "associative: the centre takes a new group, and the bond breaks afterwards", "lowest_path_found": [{"point": "the reactants' complex", "molecules": "Si₂H₆O₄ + 4 H₂O", "free_energy_at_25_C_kJ_per_mol": {"ωB97M-V": 11.5, "PBE0-D3(BJ)": 5.6, "r²SCAN-D4": 5.0, "LC-ωPBE-D3(BJ)": 11.9, "CCSD(T)": 13.7, "ωB97M-V in C-PCM": 9.4}, "energy_without_thermal_terms_by_ωB97M-V_kJ_per_mol": -39.5, "centre": "Si2", "centre's_charge": 1.94, "centre's_neighbours": [{"atoms": "Si2–O6", "group": "OH, which leaves", "length_ang": 1.622, "bond_order": 0.78, "charge": -0.95, "hydrogen_bonds_accepted": 0}, {"atoms": "Si2–O1", "group": "OH", "length_ang": 1.655, "bond_order": 0.7, "charge": -0.89, "hydrogen_bonds_accepted": 1, "angle_from_the_leaving_atom": 106}, {"atoms": "Si2–O3", "group": "OH", "length_ang": 1.624, "bond_order": 0.79, "charge": -0.94, "hydrogen_bonds_accepted": 0, "angle_from_the_leaving_atom": 115}, {"atoms": "Si2–O4", "group": "O(Si)", "length_ang": 1.623, "bond_order": 0.72, "charge": -1.02, "hydrogen_bonds_accepted": 0, "angle_from_the_leaving_atom": 109}]}, {"point": "saddle 1", "what": "Between the two ends of its descents, Si2–O7 forms.", "unstable_mode_per_cm": "121i", "that_mode_mostly_changes": ["Si2–O7"], "free_energy_at_25_C_kJ_per_mol": {"ωB97M-V": 54.5, "PBE0-D3(BJ)": 56.8, "r²SCAN-D4": 52.3, "LC-ωPBE-D3(BJ)": 58.8, "CCSD(T)": 60.6, "ωB97M-V in C-PCM": 57.6}, "energy_without_thermal_terms_by_ωB97M-V_kJ_per_mol": -6.9, "centre": "Si2", "centre's_charge": 1.9, "centre's_neighbours": [{"atoms": "Si2–O6", "group": "OH, which leaves", "length_ang": 1.658, "bond_order": 0.71, "charge": -0.88, "hydrogen_bonds_accepted": 1}, {"atoms": "Si2–O1", "group": "OH", "length_ang": 1.651, "bond_order": 0.74, "charge": -0.91, "hydrogen_bonds_accepted": 0, "angle_from_the_leaving_atom": 119}, {"atoms": "Si2–O3", "group": "OH", "length_ang": 1.664, "bond_order": 0.7, "charge": -0.89, "hydrogen_bonds_accepted": 1, "angle_from_the_leaving_atom": 117}, {"atoms": "Si2–O4", "group": "O(Si)", "length_ang": 1.672, "bond_order": 0.65, "charge": -1.03, "hydrogen_bonds_accepted": 0, "angle_from_the_leaving_atom": 98}, {"atoms": "Si2–O7", "group": "OH₂", "length_ang": 2.232, "bond_order": 0.23, "charge": -0.74, "hydrogen_bonds_accepted": 0, "angle_from_the_leaving_atom": 81}]}, {"point": "intermediate 1", "what": "an adduct", "molecules": "Si₂H₈O₅ + 3 H₂O", "free_energy_at_25_C_kJ_per_mol": {"ωB97M-V": 53.9, "PBE0-D3(BJ)": 55.1, "r²SCAN-D4": 49.9, "LC-ωPBE-D3(BJ)": 56.6, "CCSD(T)": 60.1, "ωB97M-V in C-PCM": 58.3}, "energy_without_thermal_terms_by_ωB97M-V_kJ_per_mol": -10.3, "centre": "Si2", "centre's_charge": 1.88, "centre's_neighbours": [{"atoms": "Si2–O6", "group": "OH, which leaves", "length_ang": 1.671, "bond_order": 0.69, "charge": -0.88, "hydrogen_bonds_accepted": 1}, {"atoms": "Si2–O1", "group": "OH", "length_ang": 1.674, "bond_order": 0.69, "charge": -0.89, "hydrogen_bonds_accepted": 1, "angle_from_the_leaving_atom": 118}, {"atoms": "Si2–O3", "group": "OH", "length_ang": 1.661, "bond_order": 0.72, "charge": -0.91, "hydrogen_bonds_accepted": 0, "angle_from_the_leaving_atom": 120}, {"atoms": "Si2–O4", "group": "O(Si)", "length_ang": 1.696, "bond_order": 0.62, "charge": -1.04, "hydrogen_bonds_accepted": 0, "angle_from_the_leaving_atom": 95}, {"atoms": "Si2–O8", "group": "OH₂", "length_ang": 2.028, "bond_order": 0.32, "charge": -0.71, "hydrogen_bonds_accepted": 0, "angle_from_the_leaving_atom": 85}]}, {"point": "saddle 2", "what": "Between the two ends of its descents, H18 moves from O7 to O8 and H19 moves from O8 to O9.", "unstable_mode_per_cm": "658i", "that_mode_mostly_changes": ["O9–H19", "O8–H19"], "free_energy_at_25_C_kJ_per_mol": {"ωB97M-V": 82.3, "PBE0-D3(BJ)": 74.5, "r²SCAN-D4": 64.6, "LC-ωPBE-D3(BJ)": 79.4, "CCSD(T)": 93.9, "ωB97M-V in C-PCM": 89.1}, "energy_without_thermal_terms_by_ωB97M-V_kJ_per_mol": 20.3, "note": "By ωB97M-V, with the thermal terms, it lies under a neighbouring minimum, and so is no barrier from that side.", "centre": "Si2", "centre's_charge": 1.86, "centre's_neighbours": [{"atoms": "Si2–O6", "group": "OH, which leaves", "length_ang": 1.7, "bond_order": 0.64, "charge": -0.88, "hydrogen_bonds_accepted": 1}, {"atoms": "Si2–O1", "group": "OH", "length_ang": 1.684, "bond_order": 0.7, "charge": -0.92, "hydrogen_bonds_accepted": 0, "angle_from_the_leaving_atom": 123}, {"atoms": "Si2–O3", "group": "OH", "length_ang": 1.707, "bond_order": 0.64, "charge": -0.89, "hydrogen_bonds_accepted": 1, "angle_from_the_leaving_atom": 118}, {"atoms": "Si2–O4", "group": "O(Si)", "length_ang": 1.753, "bond_order": 0.56, "charge": -1.04, "hydrogen_bonds_accepted": 0, "angle_from_the_leaving_atom": 90}, {"atoms": "Si2–O7", "group": "OH", "length_ang": 1.794, "bond_order": 0.52, "charge": -0.87, "hydrogen_bonds_accepted": 1, "angle_from_the_leaving_atom": 88}], "other_changing_bonds": [{"atoms": "O7–H18", "length_ang": 1.484, "bond_order": 0.22}, {"atoms": "O8–H18", "length_ang": 1.046, "bond_order": 0.62}, {"atoms": "O8–H19", "length_ang": 1.195, "bond_order": 0.44}, {"atoms": "O9–H19", "length_ang": 1.229, "bond_order": 0.4}]}, {"point": "intermediate 2", "what": "an adduct", "molecules": "Si₂H₇O₅⁻ + H₃O⁺ + 2 H₂O", "free_energy_at_25_C_kJ_per_mol": {"ωB97M-V": 84.8, "PBE0-D3(BJ)": 79.2, "r²SCAN-D4": 71.0, "LC-ωPBE-D3(BJ)": 83.9, "CCSD(T)": 94.4, "ωB97M-V in C-PCM": 92.1}, "energy_without_thermal_terms_by_ωB97M-V_kJ_per_mol": 15.4, "centre": "Si2", "centre's_charge": 1.86, "centre's_neighbours": [{"atoms": "Si2–O6", "group": "OH, which leaves", "length_ang": 1.703, "bond_order": 0.64, "charge": -0.88, "hydrogen_bonds_accepted": 1}, {"atoms": "Si2–O1", "group": "OH", "length_ang": 1.72, "bond_order": 0.61, "charge": -0.87, "hydrogen_bonds_accepted": 1, "angle_from_the_leaving_atom": 116}, {"atoms": "Si2–O3", "group": "OH", "length_ang": 1.685, "bond_order": 0.7, "charge": -0.92, "hydrogen_bonds_accepted": 0, "angle_from_the_leaving_atom": 125}, {"atoms": "Si2–O4", "group": "O(Si)", "length_ang": 1.757, "bond_order": 0.56, "charge": -1.04, "hydrogen_bonds_accepted": 0, "angle_from_the_leaving_atom": 90}, {"atoms": "Si2–O8", "group": "OH", "length_ang": 1.77, "bond_order": 0.55, "charge": -0.9, "hydrogen_bonds_accepted": 1, "angle_from_the_leaving_atom": 89}]}, {"point": "saddle 3", "what": "Between the two ends of its descents, H19 moves from O9 to O6 and H22 moves from O10 to O9.", "unstable_mode_per_cm": "642i", "that_mode_mostly_changes": ["O10–H22", "O9–H22"], "free_energy_at_25_C_kJ_per_mol": {"ωB97M-V": 83.6, "PBE0-D3(BJ)": 76.2, "r²SCAN-D4": 66.1, "LC-ωPBE-D3(BJ)": 81.1, "CCSD(T)": 94.7, "ωB97M-V in C-PCM": 89.8}, "energy_without_thermal_terms_by_ωB97M-V_kJ_per_mol": 22.3, "note": "By ωB97M-V, with the thermal terms, it lies under a neighbouring minimum, and so is no barrier from that side.", "centre": "Si2", "centre's_charge": 1.86, "centre's_neighbours": [{"atoms": "Si2–O6", "group": "OH, which leaves", "length_ang": 1.794, "bond_order": 0.52, "charge": -0.87, "hydrogen_bonds_accepted": 1}, {"atoms": "Si2–O1", "group": "OH", "length_ang": 1.707, "bond_order": 0.64, "charge": -0.89, "hydrogen_bonds_accepted": 1, "angle_from_the_leaving_atom": 90}, {"atoms": "Si2–O3", "group": "OH", "length_ang": 1.684, "bond_order": 0.7, "charge": -0.92, "hydrogen_bonds_accepted": 0, "angle_from_the_leaving_atom": 89}, {"atoms": "Si2–O4", "group": "O(Si)", "length_ang": 1.753, "bond_order": 0.56, "charge": -1.04, "hydrogen_bonds_accepted": 0, "angle_from_the_leaving_atom": 179}, {"atoms": "Si2–O8", "group": "OH", "length_ang": 1.699, "bond_order": 0.65, "charge": -0.88, "hydrogen_bonds_accepted": 1, "angle_from_the_leaving_atom": 88}], "other_changing_bonds": [{"atoms": "O6–H19", "length_ang": 1.484, "bond_order": 0.22}, {"atoms": "O9–H19", "length_ang": 1.046, "bond_order": 0.62}, {"atoms": "O9–H22", "length_ang": 1.19, "bond_order": 0.44}, {"atoms": "O10–H22", "length_ang": 1.233, "bond_order": 0.4}]}, {"point": "intermediate 3", "what": "an adduct", "molecules": "Si₂H₈O₅ + 3 H₂O", "free_energy_at_25_C_kJ_per_mol": {"ωB97M-V": 50.8, "PBE0-D3(BJ)": 53.9, "r²SCAN-D4": 46.7, "LC-ωPBE-D3(BJ)": 54.8, "CCSD(T)": 54.9, "ωB97M-V in C-PCM": 52.7}, "energy_without_thermal_terms_by_ωB97M-V_kJ_per_mol": -11.1, "centre": "Si2", "centre's_charge": 1.88, "centre's_neighbours": [{"atoms": "Si2–O6", "group": "OH₂, which leaves", "length_ang": 1.959, "bond_order": 0.36, "charge": -0.71, "hydrogen_bonds_accepted": 0}, {"atoms": "Si2–O1", "group": "OH", "length_ang": 1.667, "bond_order": 0.71, "charge": -0.91, "hydrogen_bonds_accepted": 0, "angle_from_the_leaving_atom": 87}, {"atoms": "Si2–O3", "group": "OH", "length_ang": 1.668, "bond_order": 0.71, "charge": -0.92, "hydrogen_bonds_accepted": 0, "angle_from_the_leaving_atom": 83}, {"atoms": "Si2–O4", "group": "O(Si)", "length_ang": 1.712, "bond_order": 0.6, "charge": -1.04, "hydrogen_bonds_accepted": 0, "angle_from_the_leaving_atom": 179}, {"atoms": "Si2–O8", "group": "OH", "length_ang": 1.682, "bond_order": 0.67, "charge": -0.88, "hydrogen_bonds_accepted": 1, "angle_from_the_leaving_atom": 86}]}, {"point": "saddle 4", "what": "Between the two ends of its descents, Si2–O6 breaks.", "unstable_mode_per_cm": "128i", "that_mode_mostly_changes": ["Si2–O6"], "free_energy_at_25_C_kJ_per_mol": {"ωB97M-V": 55.7, "PBE0-D3(BJ)": 58.6, "r²SCAN-D4": 53.3, "LC-ωPBE-D3(BJ)": 60.9, "CCSD(T)": 60.2, "ωB97M-V in C-PCM": 56.4}, "energy_without_thermal_terms_by_ωB97M-V_kJ_per_mol": -3.2, "centre": "Si2", "centre's_charge": 1.91, "centre's_neighbours": [{"atoms": "Si2–O6", "group": "OH₂, which leaves", "length_ang": 2.257, "bond_order": 0.22, "charge": -0.74, "hydrogen_bonds_accepted": 0}, {"atoms": "Si2–O1", "group": "OH", "length_ang": 1.647, "bond_order": 0.74, "charge": -0.9, "hydrogen_bonds_accepted": 0, "angle_from_the_leaving_atom": 81}, {"atoms": "Si2–O3", "group": "OH", "length_ang": 1.663, "bond_order": 0.7, "charge": -0.88, "hydrogen_bonds_accepted": 1, "angle_from_the_leaving_atom": 81}, {"atoms": "Si2–O4", "group": "O(Si)", "length_ang": 1.67, "bond_order": 0.65, "charge": -1.03, "hydrogen_bonds_accepted": 0, "angle_from_the_leaving_atom": 180}, {"atoms": "Si2–O9", "group": "OH", "length_ang": 1.66, "bond_order": 0.7, "charge": -0.88, "hydrogen_bonds_accepted": 1, "angle_from_the_leaving_atom": 80}]}, {"point": "the products' complex", "molecules": "Si₂H₆O₄ + 4 H₂O", "free_energy_at_25_C_kJ_per_mol": {"ωB97M-V": 10.5, "PBE0-D3(BJ)": 4.5, "r²SCAN-D4": 4.0, "LC-ωPBE-D3(BJ)": 10.8, "CCSD(T)": 12.5, "ωB97M-V in C-PCM": 8.2}, "energy_without_thermal_terms_by_ωB97M-V_kJ_per_mol": -39.3, "centre": "Si2", "centre's_charge": 1.94, "centre's_neighbours": [{"atoms": "Si2–O6", "group": "OH₂, which leaves", "length_ang": 3.745, "bond_order": 0, "charge": -0.78, "hydrogen_bonds_accepted": 1}, {"atoms": "Si2–O1", "group": "OH", "length_ang": 1.626, "bond_order": 0.78, "charge": -0.94, "hydrogen_bonds_accepted": 0}, {"atoms": "Si2–O3", "group": "OH", "length_ang": 1.622, "bond_order": 0.78, "charge": -0.95, "hydrogen_bonds_accepted": 0}, {"atoms": "Si2–O4", "group": "O(Si)", "length_ang": 1.624, "bond_order": 0.72, "charge": -1.02, "hydrogen_bonds_accepted": 0}, {"atoms": "Si2–O8", "group": "OH", "length_ang": 1.654, "bond_order": 0.7, "charge": -0.89, "hydrogen_bonds_accepted": 1}], "imaginary_modes_counted_as_real_per_cm": ["20i"]}], "barrier": {"at_25_C_kJ_per_mol": {"ωB97M-V": 84.8, "PBE0-D3(BJ)": 79.2, "r²SCAN-D4": 71.0, "LC-ωPBE-D3(BJ)": 83.9, "CCSD(T)": 94.7, "ωB97M-V in C-PCM": 92.1}, "range_over_the_methods_kJ_per_mol": 23.7, "that_range_as_percent_of_ωB97M-V's_barrier": 28, "by_ωB97M-V_it_runs": "from the separate reactants to intermediate 2", "its_parts_by_ωB97M-V_kJ_per_mol": {"energy_in_a_vacuum": 5.3, "the_continuum": 10.2, "zero_point_energy": 17.0, "thermal_enthalpy": -6.8, "minus_T_times_entropy": 59.2}, "the_same_rise_by_the_structures'_B3LYP-D4_kJ_per_mol": 89.5}, "rates": [{"celsius": 25, "barrier_by_ωB97M-V_kJ_per_mol": 84.8, "log10_of_the_rate_per_second_in_pure_water": {"ωB97M-V": -2.1, "PBE0-D3(BJ)": -1.1, "r²SCAN-D4": 0.4, "LC-ωPBE-D3(BJ)": -1.9, "CCSD(T)": -3.8, "ωB97M-V in C-PCM": -3.3}}, {"celsius": 80, "barrier_by_ωB97M-V_kJ_per_mol": 95.8, "log10_of_the_rate_per_second_in_pure_water": {"ωB97M-V": -1.3, "PBE0-D3(BJ)": -0.5, "r²SCAN-D4": 0.7, "LC-ωPBE-D3(BJ)": -1.2, "CCSD(T)": -2.8, "ωB97M-V in C-PCM": -2.4}}, {"celsius": 160, "barrier_by_ωB97M-V_kJ_per_mol": 111.9, "log10_of_the_rate_per_second_in_pure_water": {"ωB97M-V": -0.5, "PBE0-D3(BJ)": 0.1, "r²SCAN-D4": 1.1, "LC-ωPBE-D3(BJ)": -0.4, "CCSD(T)": -1.9, "ωB97M-V in C-PCM": -1.4}}], "another_path": {"mechanism": "associative: the centre takes a new group, and the bond breaks afterwards", "points": ["the reactants' complex", {"point": "saddle 5", "what": "Between the two ends of its descents, Si2–O10 forms, H20 moves from O8 to O9 and H23 moves from O10 to O8.", "unstable_mode_per_cm": "664i", "that_mode_mostly_changes": ["O9–H20", "O8–H20"], "free_energy_at_25_C_kJ_per_mol": {"ωB97M-V": 85.8, "PBE0-D3(BJ)": 78.4, "r²SCAN-D4": 67.9, "LC-ωPBE-D3(BJ)": 83.8, "CCSD(T)": 96.1, "ωB97M-V in C-PCM": 90.3}, "energy_without_thermal_terms_by_ωB97M-V_kJ_per_mol": 24.6, "centre": "Si2", "centre's_charge": 1.86, "centre's_neighbours": [{"atoms": "Si2–O6", "group": "OH, which leaves", "length_ang": 1.7, "bond_order": 0.65, "charge": -0.88, "hydrogen_bonds_accepted": 1}, {"atoms": "Si2–O1", "group": "OH", "length_ang": 1.701, "bond_order": 0.65, "charge": -0.89, "hydrogen_bonds_accepted": 1, "angle_from_the_leaving_atom": 119}, {"atoms": "Si2–O3", "group": "OH", "length_ang": 1.686, "bond_order": 0.69, "charge": -0.91, "hydrogen_bonds_accepted": 0, "angle_from_the_leaving_atom": 121}, {"atoms": "Si2–O4", "group": "O(Si)", "length_ang": 1.757, "bond_order": 0.55, "charge": -1.05, "hydrogen_bonds_accepted": 0, "angle_from_the_leaving_atom": 91}, {"atoms": "Si2–O10", "group": "OH", "length_ang": 1.794, "bond_order": 0.52, "charge": -0.86, "hydrogen_bonds_accepted": 1, "angle_from_the_leaving_atom": 87}], "other_changing_bonds": [{"atoms": "O8–H20", "length_ang": 1.188, "bond_order": 0.44}, {"atoms": "O8–H23", "length_ang": 1.047, "bond_order": 0.62}, {"atoms": "O9–H20", "length_ang": 1.235, "bond_order": 0.4}, {"atoms": "O10–H23", "length_ang": 1.474, "bond_order": 0.22}]}, "intermediate 2", {"point": "saddle 6", "what": "Between the two ends of its descents, Si2–O6 breaks, H19 moves from O9 to O6 and H22 moves from O10 to O9.", "unstable_mode_per_cm": "676i", "that_mode_mostly_changes": ["O10–H22", "O9–H22"], "free_energy_at_25_C_kJ_per_mol": {"ωB97M-V": 85.9, "PBE0-D3(BJ)": 78.4, "r²SCAN-D4": 68.0, "LC-ωPBE-D3(BJ)": 83.9, "CCSD(T)": 96.2, "ωB97M-V in C-PCM": 90.5}, "energy_without_thermal_terms_by_ωB97M-V_kJ_per_mol": 25.4, "centre": "Si2", "centre's_charge": 1.86, "centre's_neighbours": [{"atoms": "Si2–O6", "group": "OH, which leaves", "length_ang": 1.796, "bond_order": 0.52, "charge": -0.86, "hydrogen_bonds_accepted": 1}, {"atoms": "Si2–O1", "group": "OH", "length_ang": 1.7, "bond_order": 0.65, "charge": -0.88, "hydrogen_bonds_accepted": 1, "angle_from_the_leaving_atom": 87}, {"atoms": "Si2–O3", "group": "OH", "length_ang": 1.701, "bond_order": 0.65, "charge": -0.89, "hydrogen_bonds_accepted": 1, "angle_from_the_leaving_atom": 89}, {"atoms": "Si2–O4", "group": "O(Si)", "length_ang": 1.756, "bond_order": 0.55, "charge": -1.05, "hydrogen_bonds_accepted": 0, "angle_from_the_leaving_atom": 178}, {"atoms": "Si2–O8", "group": "OH", "length_ang": 1.686, "bond_order": 0.69, "charge": -0.91, "hydrogen_bonds_accepted": 0, "angle_from_the_leaving_atom": 92}], "other_changing_bonds": [{"atoms": "O6–H19", "length_ang": 1.475, "bond_order": 0.22}, {"atoms": "O9–H19", "length_ang": 1.047, "bond_order": 0.62}, {"atoms": "O9–H22", "length_ang": 1.186, "bond_order": 0.44}, {"atoms": "O10–H22", "length_ang": 1.238, "bond_order": 0.4}]}, "the products' complex"], "barrier_at_25_C_kJ_per_mol": {"ωB97M-V": 85.9, "PBE0-D3(BJ)": 79.2, "r²SCAN-D4": 71.0, "LC-ωPBE-D3(BJ)": 83.9, "CCSD(T)": 96.2, "ωB97M-V in C-PCM": 92.1}}, "other_saddles_or_held_points": {"about": "These are the structures' own B3LYP-D4 energies, with no thermal terms, above the reactants' complex. None is on the paths above.", "list": [{"between": ["intermediate 3", "intermediate 1"], "is_a_saddle": true, "energy_kJ_per_mol": 86.3, "changing_bonds_ang": ["O–H 1.19", "O–H 1.58", "O–H 1.02", "O–H 1.22"]}]}, "starts_in_the_search": 9324, "series": ["Si–OH, with OH or OSiH₃ on the centre, in which what changes is the number of OSiH₃ groups on the centre", "Si(OSiH₃)(OH)₂–OH with each etchant"], "structures_ang": {"the separate cluster": ["O -1.291 1.929 0.038", "Si -0.788 0.436 0.470", "O 0.247 0.451 1.739", "O -2.203 -0.311 0.795", "O 0.019 -0.307 -0.720", "Si 1.414 -0.958 -1.309", "H -0.630 2.605 -0.171", "H -0.037 0.858 2.571", "H -2.192 -1.245 1.052", "H 2.207 0.100 -1.977", "H 2.203 -1.549 -0.201", "H 1.050 -2.008 -2.287"], "the reactants' complex": ["O -1.549 0.572 0.054", "Si -0.140 0.957 0.831", "O 0.883 1.733 -0.164", "O -0.450 1.973 2.059", "Si -0.899 2.185 3.627", "O 0.431 -0.434 1.440", "O 2.050 -1.967 -0.014", "O 1.300 0.753 -2.607", "O 0.591 -1.868 -2.321", "O -1.897 -1.824 -1.275", "H -2.036 1.279 -0.396", "H 1.031 1.373 -1.084", "H -0.660 3.602 3.983", "H -2.338 1.864 3.787", "H -0.097 1.303 4.509", "H 1.051 -1.001 0.899", "H 1.607 -1.993 -0.898", "H 2.903 -1.534 -0.170", "H 0.729 1.176 -3.266", "H 1.025 -0.197 -2.596", "H 0.670 -2.514 -3.040", "H -0.345 -1.928 -1.989", "H -2.034 -2.521 -0.615", "H -1.827 -0.989 -0.755"], "saddle 1": ["O -2.674 -1.082 0.054", "Si -1.197 -0.397 -0.218", "O -1.067 1.240 0.054", "O -1.155 -0.398 -1.889", "Si -0.273 -0.958 -3.151", "O 0.163 -1.307 0.053", "O -1.256 -0.434 2.012", "O 0.855 0.710 3.212", "O 1.513 2.044 0.931", "O 2.665 -0.111 -0.417", "H -3.149 -1.305 -0.761", "H -1.144 1.755 -0.765", "H 1.108 -0.412 -3.117", "H -0.936 -0.519 -4.403", "H -0.198 -2.441 -3.135", "H 0.296 -1.641 0.951", "H -2.082 -0.061 2.357", "H -0.518 0.034 2.496", "H 0.649 1.333 3.924", "H 1.188 1.267 2.461", "H 0.598 1.891 0.612", "H 2.036 1.371 0.437", "H 1.821 -0.605 -0.321", "H 2.758 0.026 -1.373"], "intermediate 1": ["O -0.385 -1.412 -0.814", "Si -0.588 -0.801 0.731", "O -1.666 -1.561 1.742", "O 0.836 -1.459 1.378", "Si 2.135 -0.977 2.243", "O -0.156 0.790 1.005", "O 0.408 0.575 -2.678", "O -2.300 -0.008 -0.013", "O -2.025 1.605 -2.062", "O 1.808 1.889 -0.656", "H 0.382 -2.004 -0.865", "H -1.234 -2.157 2.371", "H 3.001 -0.059 1.457", "H 1.734 -0.285 3.495", "H 2.925 -2.182 2.598", "H -0.849 1.460 0.916", "H 0.157 -0.206 -2.139", "H 1.001 1.079 -2.073", "H -2.653 1.456 -2.785", "H -2.994 -0.662 -0.189", "H -2.237 0.585 -0.831", "H -1.142 1.312 -2.412", "H 2.664 1.498 -0.423", "H 1.180 1.523 0.006"], "saddle 2": ["O -2.756 -0.980 -0.061", "Si -1.209 -0.316 -0.043", "O -1.037 1.380 0.040", "O -1.136 -0.262 -1.793", "Si -0.309 -1.034 -2.962", "O 0.210 -1.252 -0.005", "O -1.241 -0.395 1.749", "O 0.631 0.648 3.086", "O 1.301 2.007 1.207", "O 2.553 0.189 -0.291", "H -3.098 -1.076 -0.961", "H -1.036 1.770 -0.847", "H 1.140 -0.691 -2.957", "H -0.865 -0.622 -4.279", "H -0.426 -2.515 -2.862", "H 0.407 -1.614 0.871", "H -2.090 -0.135 2.132", "H -0.155 0.164 2.593", "H 1.058 1.342 2.212", "H 1.291 -0.029 3.312", "H 0.419 1.942 0.739", "H 1.896 1.432 0.642", "H 1.749 -0.384 -0.305", "H 2.705 0.431 -1.218"], "intermediate 2": ["O -0.283 -1.374 -0.856", "Si -0.692 -0.765 0.699", "O -1.651 -1.710 1.712", "O 0.780 -1.463 1.359", "Si 2.046 -0.939 2.233", "O -0.119 0.792 1.080", "O 0.208 0.547 -2.507", "O -2.151 -0.021 0.029", "O -2.006 1.674 -1.999", "O 1.672 1.772 -0.781", "H 0.514 -1.925 -0.813", "H -1.120 -2.306 2.259", "H 2.898 0.026 1.484", "H 1.633 -0.286 3.506", "H 2.893 -2.111 2.579", "H -0.791 1.480 0.961", "H 0.022 -0.290 -1.942", "H 0.876 1.074 -1.933", "H -2.727 1.502 -2.624", "H -2.868 -0.652 -0.122", "H -2.157 1.051 -1.223", "H -0.685 1.071 -2.441", "H 2.562 1.405 -0.656", "H 1.145 1.447 -0.009"], "saddle 3": ["O 1.218 -0.656 0.986", "Si 1.102 0.106 -0.537", "O 2.475 0.210 -1.506", "O 1.416 1.668 0.194", "Si 0.767 3.157 0.107", "O 0.743 -1.479 -1.297", "O -2.341 0.575 1.001", "O -0.437 0.632 -1.026", "O -1.187 -2.872 -0.455", "O -1.152 -1.721 1.666", "H 1.469 -0.020 1.673", "H 2.979 1.019 -1.335", "H 0.633 3.639 -1.296", "H 1.663 4.101 0.827", "H -0.576 3.236 0.743", "H 1.530 -2.028 -1.429", "H -1.726 -0.914 1.516", "H -3.218 0.518 0.590", "H -0.374 -2.356 -0.865", "H -0.877 0.017 -1.632", "H -0.929 -3.805 -0.373", "H -1.242 -2.380 0.627", "H -1.713 0.713 0.252", "H -0.225 -1.360 1.568"], "intermediate 3": ["O -0.667 -1.776 1.014", "Si 0.130 -1.012 -0.235", "O -0.257 -1.337 -1.825", "O 1.488 -2.053 -0.160", "Si 1.912 -3.398 0.662", "O -1.424 0.175 -0.348", "O -1.757 1.959 1.613", "O 1.011 0.383 0.095", "O 0.252 2.985 0.025", "O -1.161 2.104 -2.178", "H -1.572 -1.493 1.203", "H 0.357 -1.966 -2.231", "H 0.955 -4.513 0.437", "H 2.002 -3.151 2.126", "H 3.250 -3.827 0.181", "H -1.582 0.753 0.453", "H -1.439 1.691 2.490", "H -1.040 2.521 1.240", "H 1.950 0.199 0.242", "H 0.654 2.079 0.055", "H 0.979 3.612 0.148", "H -0.671 2.655 -1.525", "H -1.392 0.817 -1.115", "H -1.978 2.592 -2.366"], "saddle 4": ["O -1.045 2.081 -0.871", "Si 0.019 0.966 -0.291", "O 0.833 0.007 -1.379", "O 1.251 2.009 0.138", "Si 1.567 3.617 0.210", "O -1.654 -0.436 -0.868", "O 1.274 -2.705 -0.885", "O -1.355 -2.986 -0.084", "O -0.302 0.266 1.180", "O -1.423 -1.935 2.469", "H -1.932 1.773 -1.107", "H 1.722 0.343 -1.576", "H 2.928 3.787 0.772", "H 1.521 4.229 -1.142", "H 0.590 4.314 1.084", "H -1.744 -0.492 -1.833", "H 1.142 -1.756 -1.111", "H 1.485 -3.138 -1.726", "H -0.402 -3.036 -0.331", "H -1.564 -1.388 -0.572", "H 0.241 0.643 1.890", "H -1.361 -2.805 0.883", "H -0.751 -2.227 3.104", "H -1.042 -1.132 2.048"], "the products' complex": ["O -0.774 -1.406 0.431", "Si 0.743 -1.023 -0.010", "O 0.864 -0.340 -1.476", "O 1.614 -2.394 -0.011", "Si 1.632 -4.039 -0.013", "O -2.486 0.531 1.077", "O -1.057 1.268 -2.369", "O 1.429 0.045 1.050", "O 1.176 2.784 0.795", "O -1.372 2.735 -0.090", "H -1.413 -0.681 0.683", "H 0.133 0.252 -1.811", "H 0.646 -4.561 0.964", "H 2.994 -4.480 0.363", "H 1.299 -4.545 -1.367", "H -2.541 0.662 2.036", "H -1.880 0.784 -2.539", "H -1.256 1.853 -1.596", "H 1.452 -0.191 1.990", "H 1.337 1.815 0.875", "H 1.806 3.090 0.125", "H -0.438 2.847 0.234", "H -2.128 1.381 0.719", "H -1.782 3.612 -0.061"], "saddle 5": ["O -0.421 -0.520 1.458", "Si -0.372 -0.763 -0.226", "O -0.630 -2.299 -0.870", "O -2.088 -0.411 -0.362", "Si -3.399 -1.238 -0.856", "O 0.007 0.558 -1.228", "O 0.872 1.746 2.354", "O 3.261 0.616 -0.291", "O 1.624 2.375 -0.118", "O 1.394 -1.056 -0.095", "H -1.331 -0.394 1.766", "H 0.183 -2.806 -1.005", "H -3.323 -1.638 -2.288", "H -3.640 -2.467 -0.051", "H -4.588 -0.358 -0.699", "H -0.800 0.959 -1.583", "H 0.396 0.917 2.096", "H 0.202 2.303 2.777", "H 3.670 0.582 -1.171", "H 2.552 1.567 -0.220", "H 0.928 1.841 -0.599", "H 1.348 2.294 0.843", "H 2.535 -0.136 -0.249", "H 1.620 -1.673 0.616"], "saddle 6": ["O -0.762 0.244 1.149", "Si -0.408 0.655 -0.462", "O 1.048 0.099 -1.143", "O 0.360 2.148 0.051", "Si 0.127 3.730 -0.252", "O -1.177 -0.899 -0.930", "O 2.234 -2.005 0.189", "O -1.504 1.532 -1.396", "O -1.399 -2.987 0.458", "O 0.255 -2.092 1.964", "H -0.525 0.969 1.747", "H 1.729 0.788 -1.122", "H 1.146 4.502 0.510", "H -1.215 4.209 0.181", "H 0.290 4.070 -1.692", "H -0.987 -1.149 -1.846", "H 1.852 -1.257 -0.335", "H -0.076 -1.158 1.822", "H -1.353 -2.154 -0.174", "H -2.178 0.983 -1.821", "H -1.078 -3.751 -0.049", "H -0.573 -2.670 1.249", "H 3.101 -1.689 0.489", "H 1.093 -2.119 1.413"]}, "run_times": ["search by a learned potential (OrbMol-v2) plus a model of solvation (24 atoms): 948 s on 32 vCPUs (AMD EPYC).", "convergence of saddles, with the descents to their ends, by B3LYP-D4 in C-PCM water, in PySCF, 7 runs (24 atoms): 246 to 483 s each on 8 vCPUs (AMD EPYC, Intel Xeon).", "relaxation of the lowest candidates by B3LYP-D4 in C-PCM water, in PySCF, 5 runs (24 atoms): 165 to 395 s each on 8 vCPUs (AMD EPYC, Intel Xeon).", "vibrations by B3LYP-D4 in C-PCM water, in PySCF, 11 runs (24 atoms): 424 to 659 s each on 16 vCPUs (AMD EPYC, Intel Xeon).", "def2-TZVPD single points in PySCF, in four functionals in SMD water, and in ωB97M-V also in C-PCM and a vacuum, 15 runs (3 to 24 atoms): 18 to 787 s each on 4 vCPUs (AMD EPYC, Intel Xeon).", "search by a learned potential (OrbMol-v2) plus a model of solvation, 2 runs (12 atoms): 74 to 287 s each on 16 vCPUs (AMD EPYC).", "relaxation of the lowest candidates by B3LYP-D4 in C-PCM water, in PySCF, 3 runs (3 to 12 atoms): 17 to 195 s each on 4 vCPUs (AMD EPYC).", "vibrations by B3LYP-D4 in C-PCM water, in PySCF, 3 runs (3 to 12 atoms): 7 to 235 s each on 4 vCPUs (AMD EPYC, Intel Xeon).", "search by a learned potential (OrbMol-v2) plus a model of solvation (3 atoms): 10 s on 4 vCPUs (AMD EPYC)."]}